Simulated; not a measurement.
{"subject": "Diffusion of S along the coincidence interface of Cu(111) with bcc Ta(110)", "series": ["Solutes and the host's own atoms diffusing along the coincidence interface of Cu(111) with bcc Ta(110), in which the moving element changes", "Diffusion of S along interfaces of Cu (fcc), in which the liner or cap changes"], "method": "Plane-wave PAW r²SCAN, at a cutoff of 450 eV, with no spin–orbit coupling, zero-point energy, tunnelling or entropy. The periodic cell has 138 sites and one defect, 8.8 Å from its images. Its size is fixed, as are the atoms at its second interface, 14.7 Å away through the Cu and 9.3 Å on the other side. The perfect crystal's cell has 108 sites, and meshes that are about as dense. A learned potential proposed the defect's forms and the hops between them, some of several atoms at once, from 4.5 Å into the Cu, where heights are negative, to 1.0 Å beyond the interface. The guest wasn't tried on the sites of the Ta or inside that, where it may lie lower. An optimiser of ours then relaxed on r²SCAN's forces the forms that might be lowest, and the forms and saddles of the lowest routes, aiming at 0.03 eV/Å, on 5 k-points and with a Gaussian smearing of 0.25 eV. Those runs had no spin. It passed by those of the host's hops that the potential, corrected by the case's DFT results, put about 0.3 eV or more under their route's top. For some lesser hop it found only a path that stays under the route's top, and no saddle. Hops in which atoms pass from site to site in a ring round the cell were left out. Each relaxed hop was traced from end to end, in steps that move no atom by more than about 1 Å, so a short one may have no points but its ends and its top. No frequencies were calculated. Each energy is a single point on 31 k-points, with a search for lower electronic states, extrapolated from a smearing of 0.15 eV. There the program solves a few k-points and interpolates to the rest, and the search's trials take a coarser mesh. The other methods are such single points on r²SCAN's deciding structures, on 31 k-points, scaled to their own volume of Cu: PBEsol (360 eV, lengths × 0.9964) and RPBE (360 eV, lengths × 1.0269). Lengths, charges and moments are r²SCAN's. A route is a chain of hops that carries S on without end, at least partly along the named direction, and its migration barrier is its highest point over that defect's lowest form. A guest and its vacancy or extra atom travel together, within about half the cell's width, so routes on which they part are left out. Each activation energy counts from the lowest state in its own cell, so where the interface binds the mover it can have a higher one than the crystal and still carry more. An activation energy adds the cost of forming that defect from the lowest state of S in the same cell, with the host's atoms taken from or given to the perfect crystal.", "known_errors": "In random cases without a gap, a second search, twice as hard and on another potential, changed the easiest direction's value by 0.03 eV on average (2% of the mean value), and by over 0.1 eV in 4 of 32, and the other direction's by 0.02 eV on average (1% of the mean value), and by over 0.1 eV in 3 of 32. In tests, mostly of metals' grain boundaries, a new search in a cell of about twice the area changed the easiest direction's value by 0.15 eV on average (8% of the mean value), and by over 0.1 eV in 7 of 12, and the other direction's by 0.13 eV on average (6% of the mean value), and by over 0.1 eV in 3 of 11. One ordered boundary or interface at 0 K isn't a real one, which is more disordered and has many routes.", "lab_check": "This sort missed its lab check, of activation energies along wires' interfaces. Differences between liners or caps were off by 0.39 eV, or 128% of their measured size. Real liners and caps are often amorphous, and ours are crystals.", "clean_interface": {"method": "r²SCAN", "surface_cells_of_wire_and_partner": [14, 10], "angle_between_their_shortest_lattice_vectors_deg": 10.2, "wire_strain_percent": 0, "partner_principal_strains_percent": [3.1, -2.7], "wire_thickness_A": 14.7, "partner_thickness_A": 9.2, "wire_atoms_in_a_full_layer": 14, "wire_atoms_added_at_the_interface": 0, "wires_outer_layers": [{"atoms": 14, "spacing_from_the_partners_first_layer_A": 2.31}], "pairs_across_the_interface": {"Cu-Ta": {"shortest_A": 2.53, "within_3.62_A": {"pairs_per_nm2": 58.1, "mean_A": 2.99}}}, "work_of_separation_J_m2": 3.49, "work_of_parting_one_layer_within_the_wire_J_m2": 3.08, "found_by": "learned potentials' searches over translations and the number of the wire's atoms, with the lowest forms relaxed in r²SCAN. The orientation and termination were chosen, and the interface was kept sharp."}, "in_the_perfect_crystal": [{"defect": "S on a site", "searched": {"PET-MAD": {"starts": 5, "forms": 1}, "r²SCAN": {"forms": 1}}, "forms": [{"form": "A", "S": {"neighbours_A": {"Cu": [2.55, 2.55, 2.55, 2.56, 2.56, 2.56, 2.56, 2.56, 2.57, 2.57, 2.57, 2.57]}, "next_atom_beyond_those_A": 3.59, "Voronoi_volume_A3": 11.9, "from_the_nearest_Cu_site_A": 0.01, "Bader_charge_e": -0.75}, "over_the_lowest_form_eV": {"r²SCAN": 0.0}}], "lowest_form_over_the_lowest_state_of_S_here_eV": {"r²SCAN": 0.0, "PBEsol": 0.0, "RPBE": 0.0}}, {"defect": "S in place of Cu, with one Cu vacancy", "searched": {"PET-MAD": {"starts": 20, "forms": 5, "paths": 9}, "r²SCAN": {"forms": 1, "paths": 2}}, "forms": [{"form": "A", "S": {"neighbours_A": {"Cu": [2.4, 2.4, 2.41, 2.41, 2.55, 2.58, 2.7, 2.71, 2.72, 2.72, 2.81]}, "next_atom_beyond_those_A": 3.39, "Voronoi_volume_A3": 13.1, "from_the_nearest_Cu_site_A": 0.29, "Bader_charge_e": -0.74}, "emptiest_Cu_site_before_it_was_emptied": {"neighbours_A": {"Cu": [2.53, 2.53, 2.53, 2.53, 2.53, 2.53, 2.53, 2.53, 2.53, 2.53, 2.53, 2.53]}, "next_atom_beyond_those_A": 3.58, "Voronoi_volume_A3": 11.4}, "nearest_atom_to_that_site_now_A": 2.24, "S_to_that_A": 2.24, "over_the_lowest_form_eV": {"r²SCAN": 0.0}}], "lowest_form_over_the_lowest_state_of_S_here_eV": {"r²SCAN": 0.73, "PBEsol": 0.87, "RPBE": 0.64}, "main_hops": [{"hop": 1, "between_forms": ["A", "A"], "atoms_that_move_A": [["S", 1.96]], "S_at_the_top": {"neighbours_A": {"Cu": [2.25, 2.26, 2.29, 2.29]}, "next_atom_beyond_those_A": 2.73, "Voronoi_volume_A3": 14.4, "Bader_charge_e": -0.71}, "top_over_its_two_ends_eV": {"r²SCAN": [0.2, 0.2]}, "top_over_the_lowest_form_eV": {"r²SCAN": 0.2}}, {"hop": 2, "between_forms": ["A", "A"], "atoms_that_move_A": [["Cu", 2.5]], "Cu_at_the_top": {"neighbours_A": {"S": [2.25], "Cu": [2.34, 2.36, 2.36, 2.75, 2.75, 2.75, 2.76]}, "next_atom_beyond_those_A": 3.29, "Voronoi_volume_A3": 14.5, "Bader_charge_e": 0.2}, "top_over_its_two_ends_eV": {"r²SCAN": [0.74, 0.74]}, "top_over_the_lowest_form_eV": {"r²SCAN": 0.74}}], "lowest_route_in_any_direction": {"hops_in_a_repeat": 4, "repeat_A": 2.53, "highest_hop": 2, "migration_barrier_eV": {"r²SCAN": 0.74, "PBEsol": 0.74, "RPBE": 0.64}}}, {"defect": "S as an interstitial, or on a site beside an interstitial Cu atom", "not_calculated": "The learned potential put this defect's forms, and any routes that it found, over 1 eV above another's."}], "at_the_interface": [{"defect": "S on a site", "searched": {"PET-MAD": {"starts": 44, "forms": 28}, "r²SCAN": {"forms": 6}}, "forms": [{"form": "A", "S": {"height_A": -0.43, "neighbours_A": {"Cu": [2.26, 2.26, 2.76], "Ta": [2.38, 2.49, 2.7]}, "next_atom_beyond_those_A": 2.85, "Voronoi_volume_A3": 13.9, "from_the_nearest_Cu_site_A": 0.7, "Bader_charge_e": -1.09}, "over_the_lowest_form_eV": {"r²SCAN": 0.0}}, {"form": "B", "S": {"height_A": -0.46, "neighbours_A": {"Cu": [2.21, 2.3, 2.79], "Ta": [2.38, 2.51, 2.61]}, "next_atom_beyond_those_A": 2.84, "Voronoi_volume_A3": 13.9, "from_the_nearest_Cu_site_A": 0.79, "Bader_charge_e": -1.08}, "over_the_lowest_form_eV": {"r²SCAN": 0.04}}, {"form": "C", "S": {"height_A": -0.43, "neighbours_A": {"Cu": [2.23, 2.38, 2.52], "Ta": [2.4, 2.49, 2.69, 2.8]}, "next_atom_beyond_those_A": 2.92, "Voronoi_volume_A3": 13.7, "from_the_nearest_Cu_site_A": 0.8, "Bader_charge_e": -1.1}, "over_the_lowest_form_eV": {"r²SCAN": 0.05}}], "lowest_form_over_the_lowest_state_of_S_here_eV": {"r²SCAN": 0.15, "PBEsol": 0.31, "RPBE": 0.52}}, {"defect": "S in place of Cu, with one Cu vacancy", "searched": {"PET-MAD": {"starts": 292, "forms": 224, "paths": 241}, "r²SCAN": {"forms": 22, "paths": 7, "further_tops_looked_at": 4}}, "forms": [{"form": "A", "S": {"height_A": -0.61, "neighbours_A": {"Cu": [2.36, 2.44, 2.58], "Ta": [2.43, 2.48, 2.72]}, "next_atom_beyond_those_A": 3.08, "Voronoi_volume_A3": 15.5, "from_the_nearest_Cu_site_A": 0.81, "Bader_charge_e": -1.05}, "emptiest_Cu_site_before_it_was_emptied": {"height_A": -1.41, "neighbours_A": {"Cu": [2.42, 2.44, 2.44, 2.45, 2.47, 2.48, 2.49, 2.5, 2.63], "Ta": [2.54]}, "next_atom_beyond_those_A": 3.35, "Voronoi_volume_A3": 11.9}, "nearest_atom_to_that_site_now_A": 1.97, "S_to_that_A": 1.97, "over_the_lowest_form_eV": {"r²SCAN": 0.0}}, {"form": "B", "S": {"height_A": -0.63, "neighbours_A": {"Cu": [2.29, 2.39, 2.77], "Ta": [2.44, 2.5, 2.6]}, "next_atom_beyond_those_A": 3.06, "Voronoi_volume_A3": 15.4, "from_the_nearest_Cu_site_A": 1.13, "Bader_charge_e": -1.05}, "emptiest_Cu_site_before_it_was_emptied": {"height_A": -1.41, "neighbours_A": {"Cu": [2.42, 2.44, 2.44, 2.45, 2.47, 2.48, 2.49, 2.5, 2.63], "Ta": [2.54]}, "next_atom_beyond_those_A": 3.35, "Voronoi_volume_A3": 11.9}, "nearest_atom_to_that_site_now_A": 1.66, "S_to_that_A": 1.66, "over_the_lowest_form_eV": {"r²SCAN": 0.06}}, {"form": "C", "S": {"height_A": -0.5, "neighbours_A": {"Cu": [2.23, 2.44, 2.85], "Ta": [2.4, 2.48, 2.72, 2.85]}, "next_atom_beyond_those_A": 2.93, "Voronoi_volume_A3": 14.6, "from_the_nearest_Cu_site_A": 0.78, "Bader_charge_e": -1.1}, "emptiest_Cu_site_before_it_was_emptied": {"height_A": -1.41, "neighbours_A": {"Cu": [2.41, 2.42, 2.43, 2.45, 2.46, 2.49, 2.5, 2.53, 2.62], "Ta": [2.53]}, "next_atom_beyond_those_A": 3.44, "Voronoi_volume_A3": 11.8}, "nearest_atom_to_that_site_now_A": 2.33, "S_to_that_A": 2.35, "over_the_lowest_form_eV": {"r²SCAN": 0.27}}, {"form": "D", "S": {"height_A": -0.7, "neighbours_A": {"Cu": [2.21, 2.36, 2.43, 2.51, 2.83], "Ta": [2.46, 2.5, 2.7]}, "next_atom_beyond_those_A": 3.12, "Voronoi_volume_A3": 13.1, "from_the_nearest_Cu_site_A": 0.74, "Bader_charge_e": -1.07}, "emptiest_Cu_site_before_it_was_emptied": {"height_A": -3.37, "neighbours_A": {"Cu": [2.44, 2.47, 2.47, 2.48, 2.49, 2.52, 2.53, 2.53, 2.55, 2.55, 2.56, 2.6]}, "next_atom_beyond_those_A": 3.48, "Voronoi_volume_A3": 11.2}, "nearest_atom_to_that_site_now_A": 2.1, "S_to_that_A": 2.88, "over_the_lowest_form_eV": {"r²SCAN": 0.97}}, {"form": "E", "S": {"height_A": -0.85, "neighbours_A": {"Cu": [2.18, 2.29, 2.35, 2.56], "Ta": [2.38, 2.76]}, "next_atom_beyond_those_A": 2.8, "Voronoi_volume_A3": 13.6, "from_the_nearest_Cu_site_A": 0.97, "Bader_charge_e": -0.99}, "emptiest_Cu_site_before_it_was_emptied": {"height_A": -3.34, "neighbours_A": {"Cu": [2.41, 2.47, 2.48, 2.5, 2.51, 2.52, 2.52, 2.54, 2.55, 2.56, 2.6, 2.71]}, "next_atom_beyond_those_A": 3.46, "Voronoi_volume_A3": 11.4}, "nearest_atom_to_that_site_now_A": 2.4, "S_to_that_A": 2.7, "over_the_lowest_form_eV": {"r²SCAN": 1.15}}, {"form": "F", "S": {"height_A": -0.73, "neighbours_A": {"Cu": [2.27, 2.4, 2.42, 2.47], "Ta": [2.46, 2.5]}, "next_atom_beyond_those_A": 2.82, "Voronoi_volume_A3": 13.3, "from_the_nearest_Cu_site_A": 0.65, "Bader_charge_e": -1.03}, "emptiest_Cu_site_before_it_was_emptied": {"height_A": -3.3, "neighbours_A": {"Cu": [2.47, 2.48, 2.5, 2.51, 2.53, 2.53, 2.54, 2.55, 2.55, 2.58, 2.59, 2.59]}, "next_atom_beyond_those_A": 3.42, "Voronoi_volume_A3": 11.5}, "nearest_atom_to_that_site_now_A": 2.4, "S_to_that_A": 3.22, "over_the_lowest_form_eV": {"r²SCAN": 1.28}}], "lowest_form_over_the_lowest_state_of_S_here_eV": {"r²SCAN": 0.1, "PBEsol": 0.37, "RPBE": 0.64}, "main_hops": [{"hop": 1, "between_forms": ["C", "E"], "atoms_that_move_A": [["Cu", 2.9], ["S", 1.41]], "S_at_the_top": {"height_A": -0.45, "neighbours_A": {"Cu": [2.14, 2.2, 2.6], "Ta": [2.38, 2.47, 2.48]}, "next_atom_beyond_those_A": 2.94, "Voronoi_volume_A3": 13.6, "Bader_charge_e": -1.12}, "top_over_its_two_ends_eV": {"r²SCAN": [1.29, 0.42]}, "top_over_the_lowest_form_eV": {"r²SCAN": 1.57}}, {"hop": 2, "between_forms": ["F", "D"], "atoms_that_move_A": [["Cu", 2.45]], "Cu_at_the_top": {"height_A": -3.12, "neighbours_A": {"Cu": [2.34, 2.39, 2.4, 2.57, 2.66, 2.76, 2.84, 2.94], "S": [2.59]}, "next_atom_beyond_those_A": 3.16, "Voronoi_volume_A3": 14.7, "Bader_charge_e": 0.15}, "top_over_its_two_ends_eV": {"r²SCAN": [0.4, 0.71]}, "top_over_the_lowest_form_eV": {"r²SCAN": 1.69}}], "lowest_route_along_[-101]": {"hops_in_a_repeat": 14, "repeat_A": {"[-101]": 7.59, "[1-21]": 4.38}, "highest_hop": 2, "migration_barrier_eV": {"r²SCAN": 1.69, "PBEsol": 1.61, "RPBE": 1.43}}, "lowest_route_along_[1-21]": {"hops_in_a_repeat": 14, "repeat_A": {"[-101]": 7.59, "[1-21]": 4.38}, "highest_hop": 2, "migration_barrier_eV": {"r²SCAN": 1.69, "PBEsol": 1.61, "RPBE": 1.43}}}, {"defect": "S as an interstitial, or on a site beside an interstitial Cu atom", "searched": {"PET-MAD": {"starts": 298, "forms": 68, "paths": 81}, "r²SCAN": {"forms": 8, "paths": 5, "further_tops_looked_at": 11}}, "forms": [{"form": "A", "S": {"height_A": 0.89, "neighbours_A": {"Ta": [2.28, 2.28, 2.39, 2.39, 2.53], "Cu": [2.4]}, "next_atom_beyond_those_A": 2.82, "Voronoi_volume_A3": 12.9, "from_the_nearest_Cu_site_A": 2.14, "Bader_charge_e": -1.48}, "over_the_lowest_form_eV": {"r²SCAN": 0.0}}, {"form": "B", "S": {"height_A": 0.88, "neighbours_A": {"Ta": [2.28, 2.28, 2.39, 2.4, 2.53], "Cu": [2.42, 2.78]}, "next_atom_beyond_those_A": 3.08, "Voronoi_volume_A3": 12.9, "from_the_nearest_Cu_site_A": 2.11, "Bader_charge_e": -1.48}, "over_the_lowest_form_eV": {"r²SCAN": 0.03}}, {"form": "C", "S": {"height_A": 0.83, "neighbours_A": {"Ta": [2.28, 2.28, 2.4, 2.4, 2.57], "Cu": [2.43, 2.72, 2.87]}, "next_atom_beyond_those_A": 3.38, "Voronoi_volume_A3": 12.8, "from_the_nearest_Cu_site_A": 2.37, "Bader_charge_e": -1.47}, "over_the_lowest_form_eV": {"r²SCAN": 0.05}}, {"form": "D", "S": {"height_A": 0.82, "neighbours_A": {"Ta": [2.28, 2.28, 2.4, 2.4, 2.58], "Cu": [2.46, 2.68, 2.86]}, "next_atom_beyond_those_A": 3.38, "Voronoi_volume_A3": 12.8, "from_the_nearest_Cu_site_A": 2.33, "Bader_charge_e": -1.46}, "over_the_lowest_form_eV": {"r²SCAN": 0.08}}, {"form": "E", "S": {"height_A": 0.69, "neighbours_A": {"Ta": [2.29, 2.29, 2.4, 2.41, 2.7], "Cu": [2.48, 2.5, 2.55]}, "next_atom_beyond_those_A": 3.39, "Voronoi_volume_A3": 12.4, "from_the_nearest_Cu_site_A": 2.13, "Bader_charge_e": -1.44}, "over_the_lowest_form_eV": {"r²SCAN": 0.34}}], "lowest_form_over_the_lowest_state_of_S_here_eV": {"r²SCAN": 0.0, "PBEsol": 0.0, "RPBE": 0.0}, "main_hops": [{"hop": 1, "between_forms": ["C", "E"], "atoms_that_move_A": [["S", 2.81]], "S_at_the_top": {"height_A": 1.97, "neighbours_A": {"Ta": [2.26, 2.31, 2.41, 2.47, 2.58]}, "next_atom_beyond_those_A": 3.04, "Voronoi_volume_A3": 14.8, "Bader_charge_e": -1.48}, "top_over_its_two_ends_eV": {"r²SCAN": [1.58, 1.29]}, "top_over_the_lowest_form_eV": {"r²SCAN": 1.63}}, {"hop": 2, "between_forms": ["D", "E"], "atoms_that_move_A": [["S", 2.77]], "S_at_the_top": {"height_A": -0.41, "neighbours_A": {"Cu": [2.08, 2.16, 2.18], "Ta": [2.31, 2.36]}, "next_atom_beyond_those_A": 2.79, "Voronoi_volume_A3": 12.0, "Bader_charge_e": -1.05}, "top_over_its_two_ends_eV": {"r²SCAN": [1.7, 1.44]}, "top_over_the_lowest_form_eV": {"r²SCAN": 1.78}}], "lowest_route_along_[-101]": {"hops_in_a_repeat": 4, "repeat_A": {"[-101]": 7.58, "[1-21]": 4.38}, "highest_hop": 2, "migration_barrier_eV": {"r²SCAN": 1.78, "PBEsol": 1.84, "RPBE": 1.72}}, "lowest_route_along_[1-21]": {"hops_in_a_repeat": 4, "repeat_A": {"[-101]": 7.58, "[1-21]": 4.38}, "highest_hop": 2, "migration_barrier_eV": {"r²SCAN": 1.78, "PBEsol": 1.84, "RPBE": 1.72}}}], "result": {"in the perfect crystal": {"carried_in_r²SCAN_by": "S in place of Cu, with one Cu vacancy", "activation_energy_eV": {"r²SCAN": 1.47, "PBEsol": 1.61, "RPBE": 1.28}}, "along [-101]": {"carried_in_r²SCAN_by": "S as an interstitial, or on a site beside an interstitial Cu atom", "activation_energy_eV": {"r²SCAN": 1.78, "PBEsol": 1.84, "RPBE": 1.72}}, "along [1-21]": {"carried_in_r²SCAN_by": "S as an interstitial, or on a site beside an interstitial Cu atom", "activation_energy_eV": {"r²SCAN": 1.78, "PBEsol": 1.84, "RPBE": 1.72}}, "segregation_energy_eV_negative_if_bound": {"r²SCAN": -1.47, "PBEsol": -1.48, "RPBE": -1.86}, "easiest_top_over_the_lowest_state_in_the_perfect_crystal_eV": {"r²SCAN": 0.31, "PBEsol": 0.36, "RPBE": -0.14}, "easiest_direction_less_the_perfect_crystal_eV": {"r²SCAN": 0.31, "PBEsol": 0.22, "RPBE": 0.44}, "agreement": "The methods agree on the sign. In r²SCAN, PBEsol and RPBE the activation energy is higher along the interface. They span 0.22 eV, or 50% of the largest.", "with_the_segregation_energy_counted": {"about": "That difference plus the segregation energy is the change in the activation energy of the flux of S, while it's dilute and in equilibrium with the perfect crystal. A strongly bound one soon fills its sites, and then gains less.", "easiest_direction_less_the_perfect_crystal_eV": {"r²SCAN": -1.16, "PBEsol": -1.26, "RPBE": -1.42}, "agreement": "The methods agree on the sign. In r²SCAN, PBEsol and RPBE that flux has a lower activation energy along the interface. They span 0.26 eV, or 18% of the largest."}, "log10_rates": {"about": "The common logarithm of (kT/h) exp(−E/kT), per second, with that activation energy as E. The prefactor is assumed, and entropies and correlation are left out, so it may be off by a few powers of ten.", "at_100_C": {"easiest direction": {"r²SCAN": -11.2, "PBEsol": -12.0, "RPBE": -10.3, "spread": 1.7}, "perfect crystal": {"r²SCAN": -7.0, "PBEsol": -8.9, "RPBE": -4.4, "spread": 4.5}}, "at_400_C": {"easiest direction": {"r²SCAN": -0.2, "PBEsol": -0.6, "RPBE": 0.3, "spread": 0.9}, "perfect crystal": {"r²SCAN": 2.1, "PBEsol": 1.1, "RPBE": 3.6, "spread": 2.5}}}}, "structures": {"of": "S as an interstitial, or on a site beside an interstitial Cu atom, at the interface, relaxed in r²SCAN", "cell_A": [[7.5846, 4.379, 0.0], [-2.5282, 8.7579, 0.0], [0.9129, 1.7468, 23.9855]], "interface_at_z_A": 11.99, "symbols": "Ta Ta Ta Ta Ta Ta Ta Ta Ta Ta Cu Cu Cu Cu Cu Cu Cu Cu Cu Cu Cu Cu Cu Cu Ta Ta Ta Ta Ta Ta Ta Ta Ta Ta Ta Ta Ta Ta Ta Ta Ta Ta Ta Ta Ta Ta Ta Ta Ta Ta Ta Ta Ta Ta Cu Cu Cu Cu Cu Cu Cu Cu Cu Cu Cu Cu Cu Cu Cu Cu Cu Cu Cu Cu Cu Cu Cu Cu Cu Cu Cu Cu Cu Cu Cu Cu Cu Cu Cu Cu Cu Cu Cu Cu Cu Cu Cu Cu Cu Cu Cu Cu Cu Cu Cu Cu Cu Cu Cu Cu Cu Cu Cu Cu Cu Cu Cu Cu Cu Cu Cu Cu Cu Cu Cu Cu Cu Cu Cu Cu Cu Cu Cu Cu Cu Cu Cu Cu S", "lowest_form_A": [[3.62, 4.77, 20.0], [0.04, 10.9, 20.0], [2.33, 9.19, 20.1], [1.36, 6.51, 20.11], [0.34, 3.87, 20.05], [6.9, 5.65, 20.02], [3.34, 11.82, 20.03], [-0.98, 8.27, 20.04], [5.62, 10.02, 20.08], [4.63, 7.39, 20.05], [4.9, 8.84, 22.41], [6.29, 11.15, 22.4], [5.03, 13.2, 22.3], [6.22, 6.82, 22.32], [1.11, 6.77, 22.62], [0.08, 9.01, 22.3], [1.11, 2.26, 22.24], [7.39, 9.02, 22.46], [2.48, 8.84, 22.6], [1.38, 11.19, 22.22], [2.27, 4.45, 22.22], [3.82, 10.99, 22.42], [5.09, 4.63, 22.24], [3.55, 6.62, 22.31], [6.19, 7.87, 13.13], [5.14, 5.32, 13.06], [5.47, 12.35, 13.06], [4.02, 9.53, 13.15], [2.96, 6.96, 13.18], [1.85, 4.44, 13.14], [0.83, 1.84, 13.06], [1.07, 11.17, 12.96], [0.7, 8.54, 13.13], [-0.33, 6.0, 13.16], [0.26, 3.91, 15.48], [6.87, 5.65, 15.41], [-0.92, 8.27, 15.52], [5.59, 10.03, 15.48], [4.58, 7.4, 15.46], [3.58, 4.76, 15.42], [-0.01, 10.9, 15.47], [3.33, 11.79, 15.41], [2.31, 9.16, 15.45], [1.34, 6.52, 15.51], [1.96, 4.35, 17.75], [0.93, 1.71, 17.73], [0.7, 8.71, 17.78], [-0.33, 6.07, 17.81], [6.23, 7.84, 17.77], [5.24, 5.21, 17.72], [1.7, 11.34, 17.73], [4.98, 12.22, 17.75], [3.96, 9.6, 17.78], [2.97, 6.97, 17.79], [5.35, 6.42, 0.5], [-0.99, 4.24, 0.59], [5.4, 10.85, 0.44], [6.63, 4.24, 0.38], [1.56, 4.22, 0.49], [0.29, 6.46, 0.6], [-0.93, 8.68, 0.36], [0.29, 2.05, 0.4], [2.84, 6.39, 0.55], [1.58, 8.65, 0.5], [2.85, 2.1, 0.32], [4.12, 8.6, 0.5], [2.85, 10.82, 0.41], [4.1, 4.25, 0.39], [6.68, 5.71, 2.49], [0.34, 3.51, 2.55], [-0.95, 5.71, 2.59], [5.42, 12.3, 2.46], [2.89, 3.53, 2.48], [1.59, 5.7, 2.58], [0.33, 7.92, 2.56], [1.64, 1.36, 2.44], [4.14, 5.7, 2.54], [2.85, 7.89, 2.55], [1.61, 10.11, 2.49], [5.37, 7.88, 2.58], [4.13, 10.09, 2.5], [5.42, 3.53, 2.46], [1.62, 7.17, 4.62], [2.9, 9.36, 4.57], [4.19, 2.81, 4.53], [2.9, 4.98, 4.58], [5.4, 9.35, 4.63], [4.18, 11.55, 4.53], [5.45, 4.99, 4.55], [4.14, 7.16, 4.62], [-0.9, 7.18, 4.61], [0.4, 0.62, 4.52], [6.69, 7.17, 4.58], [0.38, 9.38, 4.57], [1.66, 2.8, 4.54], [0.35, 4.98, 4.62], [2.9, 6.43, 6.68], [4.17, 8.61, 6.7], [2.95, 10.81, 6.59], [4.21, 4.27, 6.6], [6.7, 8.63, 6.68], [5.44, 10.81, 6.67], [6.76, 4.26, 6.55], [5.45, 6.45, 6.63], [0.38, 6.44, 6.69], [-0.85, 8.64, 6.63], [0.43, 2.08, 6.57], [1.67, 8.62, 6.65], [2.96, 2.08, 6.6], [1.66, 4.27, 6.63], [4.22, 5.74, 8.69], [5.49, 7.9, 8.77], [4.19, 10.04, 8.76], [3.01, 12.28, 8.55], [0.44, 3.53, 8.68], [-0.84, 5.71, 8.76], [5.5, 12.27, 8.67], [6.8, 5.74, 8.56], [1.68, 5.7, 8.78], [0.43, 7.91, 8.73], [1.7, 1.37, 8.64], [2.94, 7.85, 8.8], [1.7, 10.07, 8.64], [2.95, 3.57, 8.63], [5.61, 5.01, 10.52], [6.88, 7.09, 10.73], [5.54, 9.42, 10.9], [4.23, 11.5, 10.71], [1.81, 2.89, 10.77], [0.43, 4.9, 10.82], [-0.82, 7.23, 10.8], [5.51, 13.73, 10.69], [3.14, 5.06, 10.89], [1.62, 7.08, 10.9], [0.37, 9.48, 10.73], [4.37, 7.24, 10.96], [2.79, 9.26, 10.85], [1.77, 11.62, 10.5], [3.27, 11.78, 12.89]], "top_of_the_easiest_route_A": [[3.62, 4.77, 20.0], [0.04, 10.9, 20.0], [2.33, 9.19, 20.1], [1.36, 6.51, 20.11], [0.34, 3.87, 20.05], [6.9, 5.65, 20.02], [3.34, 11.82, 20.03], [-0.98, 8.27, 20.04], [5.62, 10.02, 20.08], [4.63, 7.39, 20.05], [4.9, 8.84, 22.41], [6.29, 11.15, 22.4], [5.03, 13.2, 22.3], [6.22, 6.82, 22.32], [1.11, 6.77, 22.62], [0.08, 9.01, 22.3], [1.11, 2.26, 22.24], [7.39, 9.02, 22.46], [2.48, 8.84, 22.6], [1.38, 11.19, 22.22], [2.27, 4.45, 22.22], [3.82, 10.99, 22.42], [5.09, 4.63, 22.24], [3.55, 6.62, 22.31], [6.18, 8.02, 13.16], [5.32, 5.35, 13.1], [5.04, 12.3, 13.14], [3.98, 9.72, 13.24], [3.06, 7.01, 13.22], [1.9, 4.46, 13.18], [0.77, 1.92, 13.28], [1.75, 11.5, 13.05], [0.86, 8.72, 13.23], [-0.3, 6.18, 13.2], [0.31, 3.99, 15.48], [6.86, 5.74, 15.5], [-0.94, 8.36, 15.45], [5.63, 10.12, 15.5], [4.61, 7.48, 15.5], [3.62, 4.84, 15.42], [0.08, 10.99, 15.42], [3.36, 11.86, 15.41], [2.36, 9.23, 15.52], [1.35, 6.6, 15.5], [1.97, 4.38, 17.76], [0.96, 1.75, 17.74], [0.7, 8.74, 17.78], [-0.31, 6.12, 17.81], [6.25, 7.88, 17.78], [5.24, 5.24, 17.74], [1.7, 11.38, 17.73], [5.0, 12.26, 17.76], [3.97, 9.64, 17.81], [2.97, 7.0, 17.81], [5.31, 6.38, 0.49], [-1.03, 4.2, 0.57], [5.36, 10.8, 0.44], [6.59, 4.2, 0.38], [1.52, 4.16, 0.47], [0.25, 6.42, 0.58], [-0.96, 8.63, 0.36], [0.25, 1.99, 0.39], [2.81, 6.33, 0.53], [1.54, 8.61, 0.49], [2.81, 2.05, 0.32], [4.08, 8.56, 0.5], [2.81, 10.77, 0.4], [4.07, 4.2, 0.39], [6.6, 5.62, 2.48], [0.26, 3.4, 2.51], [-1.02, 5.62, 2.56], [5.35, 12.22, 2.45], [2.82, 3.44, 2.47], [1.52, 5.59, 2.54], [0.26, 7.84, 2.52], [1.56, 1.27, 2.43], [4.06, 5.6, 2.54], [2.79, 7.8, 2.53], [1.55, 10.03, 2.47], [5.3, 7.79, 2.58], [4.07, 10.01, 2.49], [5.35, 3.45, 2.45], [1.52, 7.02, 4.56], [2.81, 9.23, 4.54], [4.09, 2.69, 4.51], [2.79, 4.85, 4.59], [5.3, 9.22, 4.62], [4.1, 11.44, 4.51], [5.34, 4.86, 4.54], [4.03, 7.03, 4.62], [-1.0, 7.04, 4.56], [0.3, 0.5, 4.5], [6.58, 7.03, 4.58], [0.28, 9.25, 4.51], [1.54, 2.67, 4.53], [0.25, 4.81, 4.56], [2.75, 6.27, 6.72], [4.02, 8.45, 6.72], [2.86, 10.68, 6.51], [4.08, 4.11, 6.59], [6.56, 8.43, 6.65], [5.33, 10.64, 6.65], [6.62, 4.11, 6.55], [5.31, 6.28, 6.63], [0.25, 6.18, 6.55], [-1.0, 8.48, 6.56], [0.29, 1.91, 6.6], [1.53, 8.43, 6.53], [2.81, 1.92, 6.54], [1.52, 4.08, 6.63], [4.08, 5.55, 8.7], [5.32, 7.71, 8.75], [4.05, 9.88, 8.78], [2.84, 12.08, 8.54], [0.27, 3.31, 8.7], [-1.0, 5.46, 8.72], [5.32, 12.07, 8.65], [6.61, 5.53, 8.61], [1.54, 5.45, 8.86], [0.23, 7.54, 8.43], [1.6, 1.14, 8.64], [2.73, 7.68, 8.88], [1.62, 9.9, 8.42], [2.84, 3.36, 8.61], [5.41, 4.62, 10.62], [6.68, 6.87, 10.81], [5.37, 9.2, 10.87], [4.02, 11.27, 10.89], [0.19, 4.72, 10.94], [-1.01, 6.98, 10.73], [5.23, 13.47, 10.65], [3.11, 4.79, 10.91], [1.57, 6.7, 11.11], [0.76, 8.73, 10.26], [4.27, 6.96, 10.89], [2.91, 9.02, 11.02], [1.6, 11.18, 10.47], [1.66, 2.91, 10.71], [2.03, 0.97, 11.59]]}, "run_times": ["search for forms and paths on the learned potential PET-MAD, 26 runs (107 to 139 atoms): 1 to 5,277 s each on 8 vCPUs (AMD EPYC, AMD EPYC 9755, Intel Xeon).", "search for forms and paths on the learned potential PET-MAD, 3 runs (137 to 139 atoms): 72 to 4,619 s each on 16 vCPUs (AMD EPYC, AMD EPYC 9755).", "r²SCAN relaxations of forms, paths and saddles in the DFT code, 68 runs (107 to 139 atoms): 102 to 18,819 s each on 8 vCPUs (AMD EPYC, AMD EPYC 9755, Intel Xeon, Intel Xeon 6975P-C).", "r²SCAN single point, with a search for lower electronic states, in the DFT code, 19 runs (107 to 139 atoms): 41 to 77 s each on one H100.", "PBEsol stresses of the perfect crystal, for its lattice, in the DFT code (1 atoms): 4 s on 16 vCPUs (AMD EPYC).", "PBEsol single point, with a search for lower electronic states, in the DFT code, 7 runs (137 to 139 atoms): 27 to 35 s each on one H100.", "RPBE stresses of the perfect crystal, for its lattice, in the DFT code (1 atoms): 5 s on 16 vCPUs (AMD EPYC).", "RPBE single point, with a search for lower electronic states, in the DFT code, 7 runs (137 to 139 atoms): 28 to 34 s each on one H100.", "r²SCAN relaxations of forms, paths and saddles in the DFT code, 12 runs (139 atoms): 11 to 127 s each on one H100.", "force constants on the learned potential PET-MAD, from which DFT's optimiser starts, 4 runs (139 atoms): 40 to 65 s each on 8 vCPUs (AMD EPYC, AMD EPYC 9755).", "r²SCAN single point, with a search for lower electronic states, in the DFT code, 4 runs (107 to 138 atoms): 30 to 64 s each on one H200.", "PBEsol single point, with a search for lower electronic states, in the DFT code (138 atoms): 25 s on one H200.", "RPBE single point, with a search for lower electronic states, in the DFT code (138 atoms): 27 s on one H200.", "PBEsol single point, with a search for lower electronic states, in the DFT code, 4 runs (107 to 108 atoms): 311 to 346 s each on 8 vCPUs (AMD EPYC).", "RPBE single point, with a search for lower electronic states, in the DFT code, 4 runs (107 to 108 atoms): 335 to 354 s each on 8 vCPUs (AMD EPYC).", "r²SCAN single point, with a search for lower electronic states, in the DFT code (108 atoms): 371 s on 16 vCPUs (AMD EPYC)."]}